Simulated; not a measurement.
{"property": "nucleation of a metal on a surface: a small cluster, flat against heaped", "metal": "Mg", "atoms": 3, "substrate": "bare RuO₂(110)", "series": ["Mg clusters on bare RuO₂(110), by the number of atoms", "Clusters of 3 atoms on bare RuO₂(110), by the metal", "Clusters of 3 Mg atoms, by the substrate"], "slab": "The slab was cut from the bulk crystal, with 3 trilayers. The lowest is held at the bulk's places. Its cell has 108 atoms. This slab's lowest state is magnetic in r²SCAN+rVV10, and more weakly so in RPBE, which wasn't checked against a measurement.", "method": "Plane-wave PAW DFT, with a dipole correction, a 3×3 k-mesh and 0.15 eV of Gaussian smearing, from which the energies are extrapolated to none. PBEsol (cutoff 510 eV) chose the structures. r²SCAN+rVV10 (570 eV) and RPBE (510 eV) relaxed those again wherever they give a value, with no wider search. All are on r²SCAN+rVV10's lattice. In the DFT code each final energy had a search for lower electronic states with collinear spins, which doesn't try every magnetic order. There is no spin–orbit, zero-point or thermal term, and no vibrations were calculated. The free atom is in each method's lowest state, which needn't be the real atom's.", "search": "The learned potentials PET-MAD-S v1.6.0 and PET-OMat-S v1.0.0 (with D3) and a third one relaxed 370 random, grown and altered starts, and any that split or came within 4.3 Å of its periodic image was dropped. PBEsol at 450 eV on a 2×2 k-mesh shifted off Γ began to relax 18 of their low structures, and went on with 8, of which 4 had the full settings. A potential also chose some of the relaxations' steps, but every structure here ends on DFT's own forces (at most 0.06 eV/Å, or 0.08 in the other relaxed methods).", "definitions": "A cluster is heaped if an atom sits on top of others, or stands over 1.2 Å above one and clearly further from the slab, so an upright one counts. Any other is called flat, and can be tilted, puckered or even three-dimensional. Either may be a saddle. One under which a bond of the slab has parted counts apart, as reacted. Reactions, alloying and defects weren't searched for. But for their difference, the energies are of the lower of flat and heaped, and a positive binding is a gain.", "known_errors": "This method missed our own marks against measurements. In r²SCAN+rVV10, dimers' binding on metals had a median error of 47% (0.09 eV; always guessing the measured median gives 34%), too strong in 6 of 14, with the right sign in 10 of 11 changes over 0.1 eV. Lone atoms' binding, nearly all on metals, had a median error of 26% (0.53 eV; always guessing the measured median gives 15%), too strong in 21 of 26, with the right sign in 48 of 62 changes over 0.1 eV. Whether the flat cluster of six is the lower gave the observed wetting in 50 of 59 pairs, and wrongly said 'wets' in 9 and 'does not wet' in 0, while guessing that metals alone are wetted gets 50. No nitride, silica or passivated face was among these. A search of twice the effort from another seed, on 25 random pairs of this sort, ended over 0.1 eV lower for 8 of 129 structures and as much higher for 1 (by at most 1.2 eV, or 11% of that one's binding against free atoms). It found 6 forms that the first hadn't, and missed 3. With a denser mesh (and a metal one layer thicker) or a wider sheet, the binding per atom of 12 clusters of four against free atoms moved by at most 0.09 eV (2%). Heaped less flat moved by at most 0.11 eV (10% of its mean size), but for one case whose new search missed the lowest heap, by 2.0 eV.", "doubts": ["Some of these results are doubtful; see the notes after them."], "energies_eV": {"heaped less flat, for the whole cluster (positive if flat is lower)": {"PBEsol": 2.33, "r²SCAN+rVV10": 2.34, "RPBE": 1.74}, "binding per atom, against lone adatoms": {"PBEsol": 0.04, "r²SCAN+rVV10": -0.11, "RPBE": -0.06}, "binding of the last atom, against a lone adatom": {"PBEsol": -0.13, "r²SCAN+rVV10": -0.28, "RPBE": -0.27}, "energy per atom over the bulk metal": {"PBEsol": -1.34, "r²SCAN+rVV10": -1.6, "RPBE": -1.13}, "binding per atom, against free atoms": {"PBEsol": 3.05, "r²SCAN+rVV10": 3.42, "RPBE": 2.46}}, "agreement_on_the_sign": {"heaped less flat, for the whole cluster (positive if flat is lower)": "all 3 methods agree", "binding per atom, against lone adatoms": "too close to tell, as a value is within 0.04 eV of zero"}, "reacted_over_the_lowest_intact_in_PBEsol_eV": -0.42, "structures_in_PBEsol": {"surface_cell_ang": [[11.25, 0.0], [-4.16, 10.45]], "flat": {"shape": "planar", "raised_atoms": 0, "distances_between_neighbours_ang": [3.16, 3.3], "each_atom's_nearest_in_the_slab_ang": ["O 2.00, O 2.01, O 2.06", "O 2.04, O 2.08, O 2.13", "O 2.04, O 2.08, O 2.10"], "heights_over_the_clean_slab's_highest_atom_but_H_ang": [0.83, 0.79, 0.8], "largest_move_of_a_slab_atom_but_H_ang": 0.32, "atoms'_Hirshfeld_moments_muB": [0.0, 0.0, 0.0], "moment_of_the_cell_muB": 3.5, "work_function_eV": 3.82, "binding_within_the_cluster_lifted_off_and_frozen_eV": 0.46, "binding_of_that_frozen_cluster_to_the_slab_eV": 8.7, "distance_to_its_periodic_image_ang": 6.9, "atoms_from_its_middle_ang": ["Mg 2.40 -0.13 0.02", "Mg -0.32 1.47 -0.02", "Mg -2.08 -1.33 -0.01"], "nearest_slab_atoms_ang": ["O 1.71 1.64 -0.61", "O 4.28 -0.02 -0.67", "O -0.76 3.35 -0.66", "O -1.63 -3.22 -0.64", "O 2.10 -0.68 -1.94", "O -1.87 -0.95 -2.04", "O -0.51 1.09 -2.05", "O -4.04 -1.57 -0.72", "Ru 3.19 0.99 -2.02", "Ru -2.96 -2.61 -2.01", "Ru 0.59 2.73 -2.02", "Ru 0.12 -0.82 -2.05", "Ru -2.52 0.96 -2.07", "Ru 2.72 -2.60 -2.08"]}, "heaped": {"shape": "planar", "raised_atoms": 1, "distances_between_neighbours_ang": [2.91, 2.96], "each_atom's_nearest_in_the_slab_ang": ["O 1.95, O 1.95", "O 4.01", "O 1.99, O 1.99, O 2.18"], "heights_over_the_clean_slab's_highest_atom_but_H_ang": [1.34, 2.75, 0.99], "largest_move_of_a_slab_atom_but_H_ang": 0.17, "bader_charge_e": 2.54, "atoms'_Hirshfeld_moments_muB": [0.3, 0.3, 0.2], "moment_of_the_cell_muB": 5.1, "work_function_eV": 3.52, "binding_within_the_cluster_lifted_off_and_frozen_eV": 0.26, "binding_of_that_frozen_cluster_to_the_slab_eV": 6.58, "distance_to_its_periodic_image_ang": 7.7, "atoms_from_its_middle_ang": ["Mg 1.40 2.06 -0.36", "Mg -0.03 -0.05 1.06", "Mg -1.36 -2.01 -0.70"], "nearest_slab_atoms_ang": ["O 0.34 3.18 -1.54", "O 2.83 1.49 -1.54", "O -3.17 -2.01 -1.56", "O -0.70 -3.69 -1.56", "O -0.88 -1.30 -2.71", "Ru -2.01 -2.97 -2.91", "Ru 1.59 2.35 -2.90", "O 0.50 0.73 -2.84"]}, "reacted": {"shape": "planar", "distances_between_neighbours_ang": [2.74, 3.07, 3.34], "each_atom's_nearest_in_the_slab_ang": ["O 1.93, O 1.96, O 2.02", "O 1.91, O 1.97, O 2.03", "O 1.96, O 1.98, O 2.17, O 2.24"], "heights_over_the_clean_slab's_highest_atom_but_H_ang": [0.85, 0.76, 0.82], "slab_bonds_parted": {"O–Ru": 4}, "largest_move_of_a_slab_atom_but_H_ang": 1.74, "bader_charge_e": 5.05, "atoms'_Hirshfeld_moments_muB": [0.0, 0.0, 0.0], "moment_of_the_cell_muB": 2.1, "work_function_eV": 4.09, "distance_to_its_periodic_image_ang": 8.2, "atoms_from_its_middle_ang": ["Mg 1.75 -0.81 0.04", "Mg -0.44 1.70 -0.05", "Mg -1.31 -0.90 0.01"], "nearest_slab_atoms_ang": ["O 0.21 0.09 0.75", "O 2.78 0.40 -1.11", "O -2.16 0.98 -0.67", "O -0.31 -2.52 -0.54", "O 2.61 -2.47 -0.72", "O 0.15 1.82 -1.99", "O -2.11 -1.37 -2.03", "Ru -0.96 0.22 -2.26", "Ru 1.16 -2.31 -2.05", "Ru -0.54 3.79 -2.08", "Ru -1.33 -3.24 -2.03", "O -2.46 3.62 -1.83", "Ru 2.18 2.01 -2.09"]}}, "lone_adatom": {"binding_against_the_free_atom_eV": {"PBEsol": 3.01, "r²SCAN+rVV10": 3.53, "RPBE": 2.51}, "in_PBEsol": {"each_atom's_nearest_in_the_slab_ang": ["O 1.95, O 1.95, O 2.03"], "heights_over_the_clean_slab's_highest_atom_but_H_ang": [0.9], "largest_move_of_a_slab_atom_but_H_ang": 0.22, "bader_charge_e": 1.63, "atoms'_Hirshfeld_moments_muB": [0.0], "moment_of_the_cell_muB": 5.6, "work_function_eV": 4.13}}, "free_atom's_unpaired_electrons": {"PBEsol": 0.0, "r²SCAN+rVV10": 0.0, "RPBE": 0.0}, "bulk_metal_cohesive_energy_eV": {"PBEsol": 1.72, "r²SCAN+rVV10": 1.82, "RPBE": 1.33}, "clean_slab_in_PBEsol": {"work_function_eV": 5.39}, "other_runs": "Those of the lone adatom, the clean slab and the other references are in this pair's record of two atoms, and each smaller cluster's in its own.", "notes_on_the_results": {"doubts": ["With 3 Mg a reacted structure lies lower in PBEsol, so the intact ones that the energies use are only metastable.", "The clean slab is magnetic in PBEsol, r²SCAN+rVV10 and RPBE, which may be an artefact, and the energies there include whatever of that magnetism the metal quenches."]}, "run_times": ["relaxations with a learned potential, and not DFT, 4 runs (111 atoms): 1 to 28 s each on one shared H100.", "search for a cluster's structures on the learned potential PET-MAD-S v1.6.0 (111 atoms): 1,099 s on 8 vCPUs (AMD EPYC).", "search for a cluster's structures on the learned potential PET-OMat-S v1.0.0 (111 atoms): 520 s on 8 vCPUs (Intel Xeon).", "PBEsol points of a first look at a cluster, in the DFT code, 11 runs (111 atoms): 14 to 25 s each on one H100.", "PBEsol points of a first look at a cluster (first steps chosen on PET-MAD-S v1.6.0, corrected to them), in the DFT code, 4 runs (111 atoms): 24 to 41 s each on one H100.", "PBEsol points of a first look at a cluster (first steps chosen on PET-OMat-S v1.0.0, corrected to them), in the DFT code, 3 runs (111 atoms): 22 to 31 s each on one H100.", "PBEsol points that relax a cluster (first steps chosen on PET-MAD-S v1.6.0, corrected to them), in the DFT code, 2 runs (111 atoms): 20 to 22 s each on one H100.", "PBEsol points that relax a cluster, in the DFT code, 5 runs (111 atoms): 20 to 29 s each on one H100.", "PBEsol points that relax a cluster, with the search for lower states (first steps chosen on PET-MAD-S v1.6.0, corrected to them), in the DFT code (111 atoms): 55 s on one H100.", "PBEsol points that relax a cluster, with the search for lower states, in the DFT code, 2 runs (111 atoms): 66 to 111 s each on one H100.", "PBEsol points that relax a cluster, with the search for lower states (first steps chosen on PET-OMat-S v1.0.0, corrected to them), in the DFT code (111 atoms): 55 s on one H100.", "r²SCAN+rVV10 points that relax a cluster, with the search for lower states (first steps chosen on PET-MAD-S v1.6.0, corrected to them), in the DFT code (111 atoms): 88 s on one H100.", "RPBE points that relax a cluster, with the search for lower states (first steps chosen on PET-MAD-S v1.6.0, corrected to them), in the DFT code (111 atoms): 65 s on one H100.", "PBEsol single points of a cluster lifted off its slab, with the search for lower states, in the DFT code, 2 runs (3 atoms): 8 to 9 s each on one H100.", "r²SCAN+rVV10 points that relax a cluster, with the search for lower states, in the DFT code (111 atoms): 83 s on one H100.", "RPBE points that relax a cluster, with the search for lower states, in the DFT code (111 atoms): 76 s on one H100."]}